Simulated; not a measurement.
{"material": "Im-3m Nb(110) on P4₂/mnm GeO₂(100)", "family": "metals on semiconductors and insulators", "design": {"substrate": "GeO2", "film": "Nb", "fit": 1}, "method": "One abrupt interface between two stoichiometric slabs in vacuum, at 0 K, with the film strained to the substrate. Indices are on the axes of each space group's standard setting. Each crystal was relaxed beforehand in r²SCAN+rVV10 in VASP. The learned potential PET-MAD ranked its faces and endings, and with D3 chose the arrangement, and but for magnetic metals and some other magnets set the film's thinning and inner displacements and each slab's far face, which DFT holds as they are. r²SCAN+rVV10 in our DFT code (PAW, 480 eV, dipole correction) relaxed up to 6 Å on each side of the interface, and the same atoms of each slab alone, for up to three pairs of endings. The values are those of the pair with the highest work of separation less the cost of its two cuts, which is the potential's less what the bare slabs gain in DFT. Band edges are those of the unstrained bulk crystals in HSE06, plus any spin–orbit shift from r²SCAN in VASP, lined up by the atoms' potentials in each slab's middle, and followed to the interface along any field there.", "check_against_measurements": {"summary": "The barriers were compared with published measurements on 249 pairs, whatever face was measured and with a pair's two barriers related by its measured gap, and were 0.45 eV off for electrons and 0.53 for holes (root mean square), with the largest misses on wide gaps. Their differences between two substrates under one metal beat predicting none, though for electrons only narrowly without the gaps of over 5 eV, but those between two metals on one substrate didn't: they were 0.44 eV off against 0.38, though 70% of those measured at 0.2 eV or more had the right sign. The works were compared with those of 62 pairs, mostly from liquid drops on ceramics or glass and then raised by 28% (the median by which the solid metals' calculated surface energies exceed their liquids' measured surface tensions), and were 0.76 J/m² too high on average, most of all on nitrides, SiC and diamond, and their differences were worse than predicting none (1.04 against 0.54 J/m²). The dipole is unchecked. Where two metals' barriers were calculated to differ by 0.65 eV or more, the measured difference was typically a third of that, so a ranking of metals is the calculation's, and may not hold in real contacts. The 25 electron barriers that were calculated at 0.6 eV or less, with 1.5 eV or more for holes, were 0.5 eV too low on average. About a fifth of the library was added after this comparison: most of its magnets, ordered alloys and semimetals, every crystal of over 24 atoms, and those with Pr, Nd or a noble gas. Eleven electron barriers with those metals, seven of them Cr's, were then 0.77 eV off, or 0.43 without Cr on BN, which was 2.2 eV too low. Three more were stopped unfinished.", "properties": {"electron barrier": {"bar": "missed, with an error in a change of substrate of 0.63 eV, against a bar of 0.40 and 1.31 for predicting no change", "least_change_taken_as_resolved": "0.65 eV"}, "hole barrier": {"bar": "missed, with an error in a change of substrate of 0.80 eV, against a bar of 0.40 and 1.71 for predicting no change", "least_change_taken_as_resolved": "0.8 eV"}}, "failed": {"a barrier's change between two metals on one substrate": "an error of 0.44 eV, against a bar of 0.40 and 0.38 for predicting no change", "work of separation": "an error in a change of 1.04 J/m², against a bar of 0.45 and 0.54 for predicting no change"}}, "known_limit": "Against measurements of liquid metals on crystals with a gap, this method's works of separation did worse than predicting no change. They are those of ideal, clean faces, and can be many times the measured ones, above all on diamond, SiC and nitrides.", "warnings": ["Nothing tests how far the two crystals would react in time, or whether this interface could be grown. Other faces, endings or oxygen contents can give very different values."], "caution": "Some of these results are doubtful; see the notes after them.", "substrate": {"formula": "GeO2", "space_group": "P4_2/mnm", "lattice_lengths_A": [4.4, 4.4, 2.875], "face": "(100)", "cells_in_the_ending": 1, "outer_planes_before_relaxing": "O, Ge at 0.9 Å, O at 1.7 Å, O at 2.2 Å", "on_the_relaxed_bare_face": "each element's outermost atom lies at a depth of 0.0 Å for O and 1.0 Å for Ge", "hse06_gap_eV": 3.75, "r2scan_rvv10_gap_without_spin_orbit_coupling_eV": 2.51, "spin_orbit_coupling_included": true, "bare_ionisation_energy_eV": 9.57, "bare_electron_affinity_eV": 5.82}, "film": {"formula": "Nb", "space_group": "Im-3m", "lattice_lengths_A": [3.294, 3.294, 3.294], "face": "(110)", "cells_in_the_ending": 1, "outer_planes_before_relaxing": "Nb, Nb at 2.3 Å", "note": "The lattice lengths are the unstrained crystal's, and the bare levels the strained film's.", "bare_work_function_eV": 4.79}, "fit": "7 cells of Nb(110) on 4 of GeO₂(100), with [1-13] along [01-1], in 50.6 Å² and 131 atoms; the film is strained by −2.0% and −3.9% in the plane and +4.8% along its normal", "values": {"electron_barrier_eV": -0.13, "hole_barrier_eV": 3.88, "work_of_separation_J_per_m2": 3.81, "shortest_distance_across_A": 1.98, "interface_dipole_eV": -0.9}, "standard_errors": {"electron_barrier_eV": 0.2, "hole_barrier_eV": 0.2, "interface_dipole_eV": 0.2}, "definitions": {"electron_barrier_eV": "The substrate's conduction edge less the Fermi level.", "hole_barrier_eV": "The Fermi level less the substrate's valence edge.", "work_of_separation_J_per_m2": "The energy to part the interface into two relaxed slabs, with the film still strained.", "shortest_distance_across_A": "The shortest distance between an atom of the substrate and one of the film.", "interface_dipole_eV": "How far joining raises the film's levels against the substrate's, from where a common vacuum level puts them.", "standard_errors": "Rough allowances for tied endings, a field in a slab, charge in r²SCAN's bands or a semimetal's gap on the k-mesh. They aren't statistical, and leave out the method's own error."}, "search": ["the learned potential PET-MAD, with D3's dispersion, relaxed 32 placings, and has a work of separation of 3.81 J/m² for this one", "GeO₂ ends, before relaxing and in one cell of its face, in O, Ge at 0.9 Å, O at 1.7 Å, O at 2.2 Å"], "other_endings": [], "bonding": "shortest distance across 1.98 Å (Nb–O, the film's atom first); contacts within 1.17 times their covalent radii and 0.7 Å of both atoms' shortest: Nb–O 23.7 per nm² at 1.98–2.20 Å, Nb–Ge 4.0 per nm² at 2.72–2.79 Å", "structure": {"cell_A": [[2.875, 4.4, 0.0], [-8.626, 4.4, 0.0], [0.0, 0.0, 43.2]], "symbols": "O Ge O O Ge O O Ge O O Ge O O Ge O O Ge O O Ge O O Ge O O Ge O O Ge O O Ge O O Ge O O Ge O O Ge O O Ge O O Ge O O Ge O O Ge O O Ge O O Ge O O Ge O O Ge O O Ge O O Ge O O Ge O O Ge O O Ge O O Ge O O Ge O O Ge O O Ge O O Ge O Nb Nb Nb Nb Nb Nb Nb Nb Nb Nb Nb Nb Nb Nb Nb Nb Nb Nb Nb Nb Nb Nb Nb Nb Nb Nb Nb Nb Nb Nb Nb Nb Nb Nb Nb", "substrate_atoms": 96, "positions_from_the_learned_potential_A": [[-5.75, 6.0, 7.22], [-4.31, 6.52, 8.19], [-5.75, 7.6, 8.96], [-4.31, 5.32, 9.57], [-5.75, 4.4, 10.39], [-4.31, 7.94, 11.23], [-5.75, 5.74, 11.74], [-4.31, 6.6, 12.59], [-5.75, 7.46, 13.44], [-4.31, 5.26, 13.93], [-5.75, 4.4, 14.79], [-4.31, 7.94, 15.64], [-5.75, 5.74, 16.13], [-4.31, 6.6, 16.99], [-5.75, 7.46, 17.84], [-4.31, 5.26, 18.33], [-5.75, 4.4, 19.19], [-4.31, 7.97, 20.09], [-5.74, 5.74, 20.58], [-4.31, 6.63, 21.4], [-5.76, 7.41, 22.33], [-4.27, 5.29, 22.79], [-5.7, 4.44, 23.61], [-4.36, 7.45, 25.18], [-2.88, 6.0, 7.22], [-1.44, 6.52, 8.19], [-5.75, 3.2, 8.96], [-1.44, 5.32, 9.57], [-2.88, 4.4, 10.39], [-4.31, 3.54, 11.23], [-2.88, 5.74, 11.74], [-1.44, 6.6, 12.59], [-5.75, 3.06, 13.44], [-1.44, 5.26, 13.93], [-2.88, 4.4, 14.79], [-4.31, 3.54, 15.64], [-2.88, 5.74, 16.13], [-1.44, 6.6, 16.99], [-5.75, 3.06, 17.84], [-1.44, 5.26, 18.33], [-2.88, 4.4, 19.19], [-4.32, 3.57, 20.08], [-2.89, 5.76, 20.55], [-4.32, 2.21, 21.35], [-5.72, 3.05, 22.31], [-1.44, 5.25, 22.71], [-2.85, 4.36, 23.54], [-2.13, 5.95, 25.32], [-0.0, 1.6, 7.22], [-7.19, 6.52, 8.19], [0.0, 3.2, 8.96], [-7.19, 5.32, 9.57], [0.0, 0.0, 10.39], [1.44, 3.54, 11.23], [-0.0, 1.34, 11.74], [1.44, 2.2, 12.59], [-0.0, 3.06, 13.44], [-7.19, 5.26, 13.93], [0.0, 0.0, 14.79], [1.44, 3.54, 15.64], [0.0, 1.34, 16.13], [1.44, 2.2, 16.99], [-0.0, 3.06, 17.84], [-7.19, 5.26, 18.33], [0.0, 0.0, 19.19], [1.44, 3.57, 20.1], [0.01, 1.36, 20.55], [-7.18, 6.6, 21.39], [-0.01, 3.0, 22.33], [-7.19, 5.2, 22.76], [-0.05, 0.05, 23.59], [-6.92, 6.38, 25.18], [-2.88, 1.6, 7.22], [-1.44, 2.12, 8.19], [-2.88, 3.2, 8.96], [-1.44, 0.92, 9.57], [0.0, 4.4, 10.39], [-1.44, 3.54, 11.23], [-0.0, 5.74, 11.74], [-1.44, 2.2, 12.59], [-2.88, 3.06, 13.44], [-1.44, 0.86, 13.93], [-0.0, 4.4, 14.79], [-1.44, 3.54, 15.64], [-0.0, 5.74, 16.13], [-1.44, 2.2, 16.99], [-2.88, 3.06, 17.84], [-1.44, 0.86, 18.33], [-0.0, 4.4, 19.19], [-1.43, 3.57, 20.08], [-0.01, 5.76, 20.51], [-1.44, 2.2, 21.34], [-2.88, 3.02, 22.24], [-1.47, 0.84, 22.67], [-0.01, 4.44, 23.56], [-1.52, 2.22, 25.17], [0.14, 2.16, 35.98], [0.35, 3.73, 33.67], [0.15, 2.16, 31.23], [0.35, 3.7, 28.74], [0.11, 2.06, 26.3], [-1.91, 4.04, 35.98], [-1.7, 5.62, 33.67], [-1.91, 4.05, 31.23], [-1.67, 5.58, 28.83], [-1.96, 4.0, 26.09], [0.55, 5.3, 35.98], [-2.11, 2.48, 33.67], [0.56, 5.3, 31.23], [-2.11, 2.45, 28.76], [0.46, 5.21, 26.34], [-3.96, 5.93, 35.98], [-3.76, 7.5, 33.67], [-3.96, 5.93, 31.23], [-3.75, 7.54, 28.8], [-3.92, 6.01, 26.49], [-4.38, 2.79, 35.98], [-4.17, 4.36, 33.67], [-4.37, 2.79, 31.23], [-4.17, 4.39, 28.87], [-4.31, 2.86, 26.61], [-6.02, 7.82, 35.98], [-0.06, 0.59, 33.67], [-6.01, 7.82, 31.23], [-0.09, 0.59, 28.76], [-6.04, 7.85, 26.31], [-6.43, 4.67, 35.98], [-6.22, 6.25, 33.67], [-6.43, 4.68, 31.23], [-6.24, 6.26, 28.79], [-6.34, 4.68, 26.29]], "relaxed_positions_A": [[-5.75, 6.0, 7.22], [-4.31, 6.52, 8.19], [-5.75, 7.6, 8.96], [-4.31, 5.32, 9.57], [-5.75, 4.4, 10.39], [-4.31, 7.94, 11.23], [-5.75, 5.74, 11.74], [-4.31, 6.6, 12.59], [-5.75, 7.46, 13.44], [-4.31, 5.26, 13.93], [-5.75, 4.4, 14.79], [-4.31, 7.94, 15.64], [-5.75, 5.74, 16.13], [-4.31, 6.6, 16.99], [-5.75, 7.46, 17.84], [-4.31, 5.26, 18.33], [-5.75, 4.4, 19.19], [-4.32, 7.95, 20.06], [-5.74, 5.74, 20.56], [-4.3, 6.62, 21.4], [-5.76, 7.42, 22.31], [-4.24, 5.31, 22.77], [-5.69, 4.44, 23.63], [-4.23, 7.5, 25.17], [-2.88, 6.0, 7.22], [-1.44, 6.52, 8.19], [-5.75, 3.2, 8.96], [-1.44, 5.32, 9.57], [-2.88, 4.4, 10.39], [-4.31, 3.54, 11.23], [-2.88, 5.74, 11.74], [-1.44, 6.6, 12.59], [-5.75, 3.06, 13.44], [-1.44, 5.26, 13.93], [-2.88, 4.4, 14.79], [-4.31, 3.54, 15.64], [-2.88, 5.74, 16.13], [-1.44, 6.6, 16.99], [-5.75, 3.06, 17.84], [-1.44, 5.26, 18.33], [-2.88, 4.4, 19.19], [-4.31, 3.55, 20.03], [-2.89, 5.76, 20.5], [-4.32, 2.2, 21.34], [-5.72, 3.08, 22.26], [-1.45, 5.26, 22.65], [-2.84, 4.36, 23.55], [-2.1, 6.02, 25.22], [-0.0, 1.6, 7.22], [-7.19, 6.52, 8.19], [0.0, 3.2, 8.96], [-7.19, 5.32, 9.57], [0.0, 0.0, 10.39], [1.44, 3.54, 11.23], [-0.0, 1.34, 11.74], [1.44, 2.2, 12.59], [0.0, 3.06, 13.44], [-7.19, 5.26, 13.93], [0.0, 0.0, 14.79], [1.44, 3.54, 15.64], [0.0, 1.34, 16.13], [1.44, 2.2, 16.99], [0.0, 3.06, 17.84], [-7.19, 5.26, 18.33], [0.0, 0.0, 19.19], [1.44, 3.54, 20.06], [0.01, 1.34, 20.54], [-7.18, 6.58, 21.42], [-0.01, 3.01, 22.3], [-7.2, 5.2, 22.78], [-0.06, 0.03, 23.64], [-6.8, 6.37, 25.19], [-2.88, 1.6, 7.22], [-1.44, 2.12, 8.19], [-2.88, 3.2, 8.96], [-1.44, 0.92, 9.57], [0.0, 4.4, 10.39], [-1.44, 3.54, 11.23], [-0.0, 5.74, 11.74], [-1.44, 2.2, 12.59], [-2.88, 3.06, 13.44], [-1.44, 0.86, 13.93], [0.0, 4.4, 14.79], [-1.44, 3.54, 15.64], [0.0, 5.74, 16.13], [-1.44, 2.2, 16.99], [-2.88, 3.06, 17.84], [-1.44, 0.86, 18.33], [0.0, 4.4, 19.19], [-1.43, 3.55, 20.05], [-0.0, 5.75, 20.49], [-1.44, 2.19, 21.36], [-2.88, 3.04, 22.21], [-1.49, 0.86, 22.7], [-0.06, 4.44, 23.57], [-1.23, 2.27, 25.22], [0.37, 2.24, 36.06], [0.58, 3.81, 33.74], [0.37, 2.24, 31.3], [0.6, 3.82, 28.89], [0.37, 2.18, 26.53], [-1.69, 4.13, 36.06], [-1.48, 5.7, 33.74], [-1.68, 4.13, 31.3], [-1.45, 5.72, 28.83], [-1.65, 4.14, 25.98], [0.78, 5.38, 36.06], [-1.89, 2.56, 33.74], [0.78, 5.39, 31.3], [-1.87, 2.58, 28.85], [0.77, 5.39, 26.52], [-3.74, 6.01, 36.06], [-3.53, 7.59, 33.74], [-3.74, 6.01, 31.3], [-3.54, 7.58, 28.85], [-3.77, 6.07, 26.49], [-4.15, 2.87, 36.06], [-3.94, 4.44, 33.74], [-4.15, 2.87, 31.3], [-3.95, 4.44, 28.84], [-4.09, 2.87, 26.48], [-5.79, 7.9, 36.06], [0.17, 0.67, 33.74], [-5.79, 7.9, 31.3], [0.13, 0.64, 28.89], [-5.88, 7.86, 26.38], [-6.2, 4.76, 36.06], [-6.0, 6.33, 33.74], [-6.2, 4.76, 31.3], [-6.02, 6.3, 28.85], [-6.21, 4.73, 26.36]], "largest_force_eV_per_A": 0.04}, "notes_on_the_results": {"warnings": ["The Fermi level has reached r²SCAN's own conduction band, whose carriers hold it back, so the barriers are less sure. The edges are read just behind the relaxed atoms.", "A negative barrier's size isn't reliable, since the edges were corrected after the charge had settled, and the k-mesh misses the band's extremum. It means that there is little or no barrier, and that the other is about the gap.", "The joined cell has rearranged, moving an atom of O in GeO₂ by 2.2 Å, and another search could end elsewhere.", "The crystals have begun to react or mix, and the values include that. These atoms have lost at least half of their shortest bonds to their own crystal, and are bonded to the other: 4 O of GeO₂ (from Ge to Nb)."]}, "run_times": ["structure search with the learned potential PET-MAD and D3 (131 atoms): 500 s on 16 vCPUs (AMD EPYC).", "r²SCAN+rVV10 potentials and edges of a bulk crystal in our DFT code (6 atoms): 4 s on 16 vCPUs (AMD EPYC).", "HSE06 band edges of a bulk crystal in our DFT code (6 atoms): 5 s on 16 vCPUs (AMD EPYC).", "r²SCAN+rVV10 relaxation of a slab in our DFT code, 4 runs (35 to 131 atoms): 36 to 912 s each on 16 vCPUs (AMD EPYC).", "r²SCAN+rVV10 single point of a slab in our DFT code, 3 runs (35 to 131 atoms): 27 to 211 s each on 16 vCPUs (AMD EPYC)."]}